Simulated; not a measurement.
{"reaction": "ZnCl2 + HN(CH3)2 → Zn(N(CH3)2)Cl + HCl", "what": "Protolysis in the gas: the N(CH3)2 of HN(CH3)2 takes the place of Cl on Zn, and that leaves with its H.", "about": "One reaction of two uncharged molecules in the gas. The first is a precursor for atomic layer or chemical vapour deposition, a fragment of one or the product of its earlier exchanges, and the other a co-reactant, etchant, by-product or radical that it may meet. Such reactions run where doses overlap, and are only analogues of those on a surface. The reaction was listed by rule, so the same pair may react faster in another way, and its molecules may never have been made. Each is taken as a monomer, though some, such as BH3 and many of Al's, dimerise. Formulas show which atoms are joined, and no multiple bonds.", "method": {"program": "PySCF 2.15.1, in Gaussian basis sets with density fitting. Elements beyond Kr have scalar-relativistic core potentials, and lighter ones no relativity.", "search": "The learned potential OrbMol-v2 searched each molecule's shapes, conformers and spins. It sought the path from random guesses with the bonds half made, and by drawing the free molecules together, and followed each saddle down on both sides. Isomers of one complex are taken to interconvert freely.", "structures": "The lowest few forms of each molecule and the lowest path's saddles were relaxed in ωB97X-D3(BJ), in def2-TZVP with def2-SVP on C and H. So were that path's intermediates, and the reactants' complex and the deepest one where the potential binds them by over 34 kJ/mol, in one whole spin. That functional also gave the harmonic vibrations (by finite differences), the dipoles, the Mayer bond orders and the Hirshfeld charges, whose free atoms are spherical, spin-restricted Hartree–Fock ones.", "energies": "Single points on those structures in def2-TZVPD, with no counterpoise correction. ωB97M-V is the main method, and each molecule has the spin that is lowest in it. Open shells are unrestricted, and so is a singlet saddle, pair's complex or molecule with a partly filled d shell, where ωB97X-D3(BJ) finds that lower. Those states were tested for stability only in that functional, from which the others start. The d⁰ molecules of Cr, Ru and Os were tested too, unless a doubt says otherwise, but are taken as open shells only where all four functionals prefer that by 8 kJ/mol or more, since exact exchange favours it. Other singlet molecules are restricted and untested. r²SCAN has no exact exchange, and usually puts barriers too low. Spin–orbit coupling is left out, but for the levels of free O, OH and halogen atoms, which are from separate first-order PBE0 runs in our DFT code.", "CCSD(T)": "On restricted Hartree–Fock orbitals with a frozen core, in def2-TZVPP, plus MP2's change on going to def2-QZVPP. It isn't extrapolated to a complete basis. Transition metals' outer s and p shells, and the d shells of Ga to Br and In to I, are correlated in these valence bases with no counterpoise correction, which overbinds their saddles and complexes (by up to 26 kJ/mol, or 39%, in a few tests in MP2).", "thermal_terms": "Ideal gases at 1 bar, of rigid rotors with unscaled harmonic vibrations, each in one conformer. The entropy of modes under about 100 cm⁻¹ is damped by Grimme's formula. All the methods share these terms.", "rates": "Transition-state theory from the free reactants over each saddle, with Eckart's tunnelling. That is in series with their meeting, as hard spheres 5 Å across, and with the products' parting, by detailed balance with such a meeting (or for a single product, with its falling apart at kT/h). They're forward rates, in the limit of high pressure, with any complex in a steady state. An error of 10 kJ/mol changes one eightfold at 300 °C. The shared entropies' error can be tenfold too, and isn't in the spread."}, "known_errors": ["Against measurements on small molecules, ωB97M-V missed three of our five marks. Its reaction enthalpies are off by 7 kJ/mol on average (8%) in 27 cases with no transition metal, which passed, and by 20 (24%) in 14 with one, which missed. Its 16 rates of abstraction are off threefold on average, which passed. Its 12 other rates are off twentyfold, and their changes between like cases by 106%, which missed. The worst are its only two of transition metals: Ti(NMe2)4 with NH3 is ten million times too slow, for no known reason, and Fe(CO)4 with H2, which changes spin, 20,000 times too fast. Its 20 activation energies are off by 7 kJ/mol (42%), which missed. In that order CCSD(T), which lacks that Ti case, is off by 6%, 16%, elevenfold, eightfold and 21%. Four more cases have no calculated rate. Nearly all the rates are of silanes and germanes, and none is of Mo, W, Ru, Rh or Ir, nor of an exchange between centres, a silylation, an addition to an oxo or a transfer of O.", "In 47 random cases with a rate, most of them small, a separate search from other random starts gave one over ten times higher in 1 (2%), by 300,000 times, and over ten times lower in 2.", "DFT refines only the potential's lowest saddle for a stage, unless that fails. "], "molecules": {"ZnCl2": {"spin": "singlet", "reacting_bonds": ["Zn–Cl 2.08 Å, order 1.10"], "charges_e": ["Zn +0.56"], "dipole_D": 0.03, "symmetry_number": 2}, "HN(CH3)2": {"spin": "singlet", "reacting_bonds": ["H–N 1.01 Å, order 0.98"], "dipole_D": 1.07, "symmetry_number": 1}, "Zn(N(CH3)2)Cl": {"spin": "singlet", "reacting_bonds": ["Zn–N 1.80 Å, order 1.05"], "charges_e": ["Zn +0.55"], "dipole_D": 2.18, "symmetry_number": 2}, "HCl": {"spin": "singlet", "reacting_bonds": ["H–Cl 1.28 Å, order 0.99"], "dipole_D": 1.26, "symmetry_number": 1}}, "reaction_enthalpy_at_298_K_kJ_mol": {"ωB97M-V": 114.0, "PW6B95-D3(BJ)": 116.3, "PBE0-D3(BJ)": 114.3, "r²SCAN-D4": 111.0, "CCSD(T)": 106.5, "range": "9.8 kJ/mol, 9% of their mean size", "signs": "agree"}, "of_which_zero_point_kJ_mol": -14.8, "reaction_entropy_at_298_K_J_mol_K": -1.2, "ωB97M-V_reaction_free_energy_at_1_bar_kJ_mol": {"100 °C": 114.8, "200 °C": 115.2, "300 °C": 115.6, "400 °C": 115.9}, "paths": [{"whole_spin": "singlet", "tries": 64, "path": "The lowest found. A lower one may exist.", "stages": [{"no_barrier": "On the potential the free products can fall together into the reactants' complex with no barrier. ωB97X-D3(BJ) single points at 22 places on that approach, from +1 to -253 kJ/mol over those molecules in their lowest spins, show none over 4 kJ/mol, though one between two of them wouldn't show, and that functional and basis tend to bind more than ωB97M-V does."}], "lowest_complexes_found": [{"what": "the reactants' complex", "enthalpy_over_the_free_reactants_at_298_K_kJ_mol": {"ωB97M-V": -107.4, "PW6B95-D3(BJ)": -101.5, "PBE0-D3(BJ)": -108.0, "r²SCAN-D4": -111.8, "range": "10.3 kJ/mol, 10% of their mean size", "signs": "agree"}, "entropy_at_298_K_J_mol_K": -137.3, "parting": ["Zn–Cl 2.15 Å, order 1.01", "H–N 1.02 Å, order 0.96"], "forming": ["Zn–N 2.10 Å, order 0.42", "H–Cl 3.17 Å, order 0.00"], "charge_on_the_first_reactants_atoms_e": -0.26}]}], "rates": {"no_saddle": "The methods enter only by the reaction's free energy, so their agreement says nothing of the rate's error.", "°C": [100, 200, 300, 400], "log10_rate_constant_cm3_per_molecule_and_s": {"ωB97M-V": [-25.5, -22.1, -19.8, -18.3], "PW6B95-D3(BJ)": [-25.8, -22.3, -20.0, -18.4], "PBE0-D3(BJ)": [-25.5, -22.1, -19.9, -18.3], "r²SCAN-D4": [-25.0, -21.7, -19.6, -18.0], "CCSD(T)": [-24.4, -21.2, -19.1, -17.7], "range": [1.4, 1.1, 0.9, 0.7]}, "ωB97M-V_log10_chance_per_collision": [-16.0, -12.7, -10.5, -9.0], "ωB97M-V_limited_at_300_°C_by": "the products' parting, so this is only a ceiling, and the need to line up can make the real rate far lower"}, "run_times": ["search over shapes, conformers and spins, with the learned potential OrbMol-v2, 4 runs (2 to 11 atoms): 10 to 26 s each on 4 vCPUs (AMD EPYC, Intel Xeon).", "ωB97X-D3(BJ) relaxations and vibrations, and single points in four functionals, in PySCF, 3 runs (2 to 10 atoms): 8 to 95 s each on 4 vCPUs (AMD EPYC, Intel Xeon).", "ωB97X-D3(BJ) relaxations and vibrations, and single points in four functionals, in PySCF (11 atoms): 274 s on 8 vCPUs (AMD EPYC).", "search for a reaction's path, with the learned potential OrbMol-v2 (13 atoms): 311 s on 16 vCPUs (AMD EPYC).", "ωB97X-D3(BJ) single points along a path, in PySCF (13 atoms): 156 s on 8 vCPUs (AMD EPYC).", "ωB97X-D3(BJ) relaxation of a complex, its vibrations, and single points in four functionals, in PySCF (13 atoms): 596 s on 8 vCPUs (AMD EPYC).", "CCSD(T) in a triple-zeta basis, and MP2 in that and a quadruple-zeta one, in PySCF, 3 runs (2 to 10 atoms): 4 to 117 s each on 4 vCPUs (AMD EPYC, Intel Xeon).", "CCSD(T) in a triple-zeta basis, and MP2 in that and a quadruple-zeta one, in PySCF (11 atoms): 1,014 s on 16 vCPUs (Intel Xeon)."]}